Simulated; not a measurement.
{"series": "The head-to-tail 90° wall on (011), a twin that exchanges b and c, by the operation (a,c,b), moving so that each oxygen stays within its own tetrahedron of cations, with a proton bound to O, with a charge of +1, at (0.25, 0.75, 0.75) of the non-polar parent's cell, in a supercell of 264 sites", "what_changes": "the crystal", "about": "These values are gathered from the members' own records, and the series may have further members that aren't given here. A pair of members is compared in the methods that have both. The methods disagree on it if two put it in opposite orders, each by more than any stated margin, and it's otherwise too close to tell if one is within that margin. Signs are counted likewise. A percentage is null where the mean size is within the margin. Agreement between methods doesn't show that they're right.", "quantities": [{"quantity": "the defect's binding energy to the wall, in eV", "methods_and_checks": ["Plane-wave PAW DFT at 0 K in the DFT code. The structures are r²SCAN+rVV10's, and the other methods are single points on those, scaled to their own lattices. No measured binding energy was found. In cells of 1.5 to 2.25 times the area, those of 54 cases in wurtzites changed on average by 7% of their mean size (one more took another form), three in PbTiO₃ by 27% and nine in HfO₂ by 23%."], "members": [{"member": "HfO₂", "note": "The potential steps by 0.10 V at the wall, and the periodic cell distorts that, which can move this charged defect's energies by about 0.05 eV. At 2 of its places the flat wall was no minimum, and all or part of it moved with no barrier. At its lowest place the wall is partway through a step. Holding it there costs more for a larger area, so the binding depends on the defects' spacing.", "r²SCAN+rVV10": 0.294, "r²SCAN": 0.271, "PBEsol": 0.299, "LDA": 0.339, "HSE06": 0.266}, {"member": "Hf₀.₅Zr₀.₅O₂ (ordered, in planes that alternate along a)", "note": "The potential steps by 0.17 V at the wall, and the periodic cell distorts that, which can move this charged defect's energies by about 0.08 eV. At 2 of its places the flat wall was no minimum, and all or part of it moved with no barrier. At its lowest place the wall is partway through a step. Holding it there costs more for a larger area, so the binding depends on the defects' spacing.", "r²SCAN+rVV10": 0.259, "r²SCAN": 0.241, "PBEsol": 0.278, "LDA": 0.312, "HSE06": 0.243}], "agreement": {"margin": 0.02, "all methods": {"on_each_member's_sign": {"agree": 2, "disagree": 0}, "on_each_pair's_order": {"agree": 1, "disagree": 0}}, "r²SCAN against r²SCAN+rVV10": {"on_each_member's_sign": {"agree": 2, "disagree": 0}, "on_each_pair's_order": {"agree": 1, "disagree": 0}, "mean_difference": -0.0205, "mean_absolute_difference_as_percent_of_the_mean_size": 7.4, "mean_absolute_difference_in_changes_between_members_as_percent_of_their_mean_size": 14.3}, "PBEsol against r²SCAN+rVV10": {"on_each_member's_sign": {"agree": 2, "disagree": 0}, "on_each_pair's_order": {"agree": 1, "disagree": 0}, "mean_difference": 0.012, "mean_absolute_difference_as_percent_of_the_mean_size": 4.3, "mean_absolute_difference_in_changes_between_members_as_percent_of_their_mean_size": 40.0}, "LDA against r²SCAN+rVV10": {"on_each_member's_sign": {"agree": 2, "disagree": 0}, "on_each_pair's_order": {"agree": 1, "disagree": 0}, "mean_difference": 0.049, "mean_absolute_difference_as_percent_of_the_mean_size": 17.7, "mean_absolute_difference_in_changes_between_members_as_percent_of_their_mean_size": 22.9}, "HSE06 against r²SCAN+rVV10": {"on_each_member's_sign": {"agree": 2, "disagree": 0}, "on_each_pair's_order": {"agree": 1, "disagree": 0}, "mean_difference": -0.022, "mean_absolute_difference_as_percent_of_the_mean_size": 8.0, "mean_absolute_difference_in_changes_between_members_as_percent_of_their_mean_size": 34.3}}}, {"quantity": "the highest climb to pass the defect, in the harder direction, less the clean wall's barrier, in eV", "methods_and_checks": ["Plane-wave PAW DFT at 0 K in the DFT code. The structures are r²SCAN+rVV10's, and the other methods are single points on those, scaled to their own lattices. These barriers are for a periodic cell, and none has been checked against a measurement. In AlN eight defects' effects on one changed by 100% of their mean size, on average, in a cell of twice the area."], "members": [{"member": "HfO₂", "note": "The potential steps by 0.10 V at the wall, and the periodic cell distorts that, which can move this charged defect's energies by about 0.05 eV. At 2 of its places the flat wall was no minimum, and all or part of it moved with no barrier. At its lowest place the wall is partway through a step. Holding it there costs more for a larger area, so the binding depends on the defects' spacing. Switching carries the defect along, and a wall that leaves it behind wasn't calculated.", "r²SCAN+rVV10": 0.595, "r²SCAN": 0.571, "PBEsol": 0.535, "LDA": 0.556, "HSE06": 0.556}, {"member": "Hf₀.₅Zr₀.₅O₂ (ordered, in planes that alternate along a)", "note": "The potential steps by 0.17 V at the wall, and the periodic cell distorts that, which can move this charged defect's energies by about 0.08 eV. At 2 of its places the flat wall was no minimum, and all or part of it moved with no barrier. At its lowest place the wall is partway through a step. Holding it there costs more for a larger area, so the binding depends on the defects' spacing. Switching carries the defect along, and a wall that leaves it behind wasn't calculated.", "r²SCAN+rVV10": 0.585, "r²SCAN": 0.567, "PBEsol": 0.54, "LDA": 0.553, "HSE06": 0.56}], "agreement": {"margin": 0.02, "all methods": {"on_each_member's_sign": {"agree": 2, "disagree": 0}, "on_each_pair's_order": {"agree": 0, "disagree": 0, "too_close_to_tell": 1}}, "r²SCAN against r²SCAN+rVV10": {"on_each_member's_sign": {"agree": 2, "disagree": 0}, "on_each_pair's_order": {"agree": 0, "disagree": 0, "too_close_to_tell": 1}, "mean_difference": -0.021, "mean_absolute_difference_as_percent_of_the_mean_size": 3.6, "mean_absolute_difference_in_changes_between_members_as_percent_of_their_mean_size": null}, "PBEsol against r²SCAN+rVV10": {"on_each_member's_sign": {"agree": 2, "disagree": 0}, "on_each_pair's_order": {"agree": 0, "disagree": 0, "too_close_to_tell": 1}, "mean_difference": -0.0525, "mean_absolute_difference_as_percent_of_the_mean_size": 8.9, "mean_absolute_difference_in_changes_between_members_as_percent_of_their_mean_size": null}, "LDA against r²SCAN+rVV10": {"on_each_member's_sign": {"agree": 2, "disagree": 0}, "on_each_pair's_order": {"agree": 0, "disagree": 0, "too_close_to_tell": 1}, "mean_difference": -0.0355, "mean_absolute_difference_as_percent_of_the_mean_size": 6.0, "mean_absolute_difference_in_changes_between_members_as_percent_of_their_mean_size": null}, "HSE06 against r²SCAN+rVV10": {"on_each_member's_sign": {"agree": 2, "disagree": 0}, "on_each_pair's_order": {"agree": 0, "disagree": 0, "too_close_to_tell": 1}, "mean_difference": -0.032, "mean_absolute_difference_as_percent_of_the_mean_size": 5.4, "mean_absolute_difference_in_changes_between_members_as_percent_of_their_mean_size": null}}}]}